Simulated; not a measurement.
{"formula": "Ra2PtCmO6", "space_group": "Fm-3m", "property": "orbital make-up of the electronic states", "method": {"name": "r²SCAN, with Löwdin's projections of the states", "program": "our DFT code", "known_error": "In our tests on 61 crystals, our DFT code and VASP agreed within 0.05 eV on a centre and 1 point on a share nine times in ten, but another choice of orbitals often changes a share by 10 to 60% of itself, and typically moves a centre by 0.1 eV, or by 0.3 for an early metal's d and 0.7 for a metal's p."}, "notes": ["Our DFT code projects the states on free atoms' orbitals, made orthogonal by Löwdin's method, and our own script averages over energy, so counts and shares are approximate.", "A shell's centre is the mean energy of the middle 80% of its filled states, over all its element's atoms, and its marks are the means around their 10% and 90% points. Its count includes its share of the bonds, so a formally empty shell has one too.", "What a shell has below the lowest energy that is counted, as in the 2s bands of N, O and F, is left out, so its count can be short.", "Energies are from the Fermi level, and states are counted down to −12 eV. A shell may have gaps between its marks, so its centre is a mean and needn't be a level. Weight in a distant band can pull a mark far out, and the centre too.", "In reality the 5f states of Cm are much changed by spin–orbit coupling and by correlation, which are left out, so their figures are only a rough guide.", "Densities of states are of both spins, and are converged to about 5%, except beside narrow peaks and in dips. Those at the Fermi level are averaged over about 0.1 eV, so beside a steep edge they take in its tail.", "The rest of the states lies in shells that aren't named, such as most elements' outer s, or in no orbital, as between the atoms. Most metals' empty p shells aren't projected on, so their neighbours' counts and shares take in part of that weight.", "The empty d shell of Ra is projected on for the shares, and not for the counts.", "The d shells of Ra and Cm are wide enough to take in part of the neighbours' states, so their weight in the filled states and at the Fermi level can be too high.", "These states are calculated without spin–orbit coupling, which would split Pt 5d.", "The remaining notes are on the crystal's structure and ground state.", "Nearly all the compounds of Cm and Ra from which the hull is built are copies of like elements' compounds, so a missing competing phase is likelier than usual.", "Without a U, r²SCAN can turn an insulating oxide or halide with moments into a metal.", "r²SCAN can choose the wrong magnetic order in a metal."], "values": {"filled_shells": {"Pt 5d": {"electrons_per_atom": 7.4, "centre_eV": -4.18, "lower_mark_eV": -6.2, "upper_mark_eV": -0.4}, "Cm 6d": {"electrons_per_atom": 1.5, "centre_eV": -3.6, "lower_mark_eV": -8.5, "upper_mark_eV": -1.3}, "Cm 5f": {"electrons_per_atom": 7.0, "centre_eV": -1.51, "lower_mark_eV": -3.0, "upper_mark_eV": -0.5}, "O 2p": {"electrons_per_atom": 5.0, "centre_eV": -2.74, "lower_mark_eV": -5.6, "upper_mark_eV": -0.8}}, "states_at_the_fermi_level_per_eV_per_atom": 1.0, "mean_states_per_eV_per_atom_in_ranges_from_the_fermi_level": {"−1.5 to 0 eV": 0.85, "−0.3 to 0 eV": 0.66, "0 to 0.3 eV": 0.35, "0 to 1.5 eV": 0.07}, "shares_at_the_fermi_level_percent": {"O 2p": 49, "Pt 5d": 27, "Cm 5f": 18, "Ra 6d": 3, "the rest": 3}, "states_at_the_fermi_level_per_eV_per_atom_of_its_element": {"Ra 6d": 0.13, "Pt 5d": 2.73, "Cm 6d": 0.043, "Cm 5f": 1.75, "O 2p": 0.82}}, "structure": {"cell": {"a": 8.531}, "sites": [["Ra", "8c", 0.25, 0.25, 0.25], ["Pt", "4a", 0, 0, 0], ["Cm", "4b", 0.5, 0.5, 0.5], ["O", "24e", 0.2354, 0, 0]], "relaxed_in": "r²SCAN", "starting_structure": "a guess, made by putting other elements into another crystal's structure, with its cell estimated from like compounds, by learned potentials and a fit to DFT's volumes"}, "ground_state": {"method": "r²SCAN", "program": "our DFT code", "energy_above_hull_meV_per_atom": 0, "magnetic_order": "ferromagnetic"}, "notes_on_the_results": {"notes": ["Within 1.5 eV of the Fermi level the density of states, per eV and atom and averaged over about 0.1 eV, is highest (1.41) at the lower end of that range. Within 1.5 eV of the Fermi level it is lowest (0.000) at +1.30 eV."]}, "run_times": {"this_property": ["Our DFT code, r²SCAN single point with density of states, 2 runs (10 atoms, 7×7×7 k-mesh, 13×13×13 k-mesh for the density of states, spin-polarised): 26 to 27 s each on 16 vCPUs (Intel Xeon).", "Of these, the runs added for the analysis of the shells (methods run: r²SCAN) used 6.9 vCPU-minutes.", "Of these, the runs added for the analysis of the Fermi level (methods run: r²SCAN) used 7.2 vCPU-minutes.", "A calculation may also rest on runs that weren't added for it."]}}